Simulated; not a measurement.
{"solid": "V2C", "about": "A crystal that was calculated as a possible film or rival in conductors' atomic layer deposition. It may be unstable, or no solid at these temperatures. It was relaxed from 2 structures of databases, of which the lowest goes on, with no shaking. No other forms were searched, so this needn't be the lowest or the usual one.", "method": "Plane-wave PAW DFT, with no Hubbard U or spin–orbit coupling. rev-vdW-DF2 made the structures, and the other functionals are single points on those. Each energy had a search for lower electronic states, and is extrapolated to no smearing. optB88-vdW is close kin to rev-vdW-DF2, so their agreement shows little, and RPBE has no dispersion, which leaves layered and molecular crystals strained or unbound. Every functional's thermal terms come from rev-vdW-DF2's harmonic phonons (by phonopy), at a fixed volume, with no electronic, magnetic or configurational entropy. Melting, sublimation and other changes of phase are ignored.", "lab_check": "This sort of solid hasn't been checked against measurements here.", "formation_in_eV_an_atom": {"from": "solid V and graphite", "static_energy": {"rev-vdW-DF2": -0.523, "r²SCAN+rVV10": -0.578, "optB88-vdW": -0.511, "RPBE": -0.484}, "agreement_on_that": "The methods agree on the sign, and range over 0.09 eV an atom, or 18% of their mean.", "enthalpy_at_298_K": {"rev-vdW-DF2": -0.535, "r²SCAN+rVV10": -0.589, "optB88-vdW": -0.523, "RPBE": -0.496}, "free_energy_at_200_°C": {"rev-vdW-DF2": -0.506, "r²SCAN+rVV10": -0.56, "optB88-vdW": -0.494, "RPBE": -0.467}, "free_energy_at_300_°C": {"rev-vdW-DF2": -0.5, "r²SCAN+rVV10": -0.555, "optB88-vdW": -0.488, "RPBE": -0.461}, "free_energy_at_400_°C": {"rev-vdW-DF2": -0.495, "r²SCAN+rVV10": -0.549, "optB88-vdW": -0.482, "RPBE": -0.456}}, "in_rev-vdW-DF2": {"space_group": "Pbcn (60)", "volume_in_Å³_an_atom": 10.8, "shortest_distances_in_Å": {"C–C": 2.893, "C–V": 2.004, "V–V": 2.693}, "structure": {"cell": {"a_Å": 4.52, "b_Å": 5.721, "c_Å": 5.01, "alpha": 90.0, "beta": 90.0, "gamma": 90.0}, "fractional_positions": "V 0.2439 0.8826 0.5762; V 0.7439 0.6174 0.4238; V 0.2561 0.6174 0.0762; V 0.7561 0.8826 0.9238; V 0.2439 0.1174 0.0762; V 0.7439 0.3826 0.9238; V 0.2561 0.3826 0.5762; V 0.7561 0.1174 0.4238; C 0.5000 0.8735 0.2500; C 0.0000 0.6265 0.7500; C 0.5000 0.1265 0.7500; C 0.0000 0.3735 0.2500"}, "other_forms": [{"space_group": "P-3m1 (164)", "higher_by_eV_an_atom": 0.014}], "phonons": {"atoms_in_the_supercell": 48, "highest_in_cm⁻¹_with_no_LO–TO_splitting": 737, "zero_point_energy_in_eV_an_atom": 0.073, "entropy_at_298_K_in_J/K_a_mole_of_formula_units": 50.4}}, "run_times": ["rev-vdW-DF2 relaxation of a crystal, 2 runs (3 to 12 atoms): 7 to 12 s each on 16 vCPUs (AMD EPYC).", "rev-vdW-DF2 single point, with a search for lower electronic states, 2 runs (3 to 12 atoms): 11 to 42 s each on 16 vCPUs (AMD EPYC, Intel Xeon).", "r²SCAN+rVV10 single point, with a search for lower electronic states (12 atoms): 40 s on 16 vCPUs (AMD EPYC).", "optB88-vdW single point, with a search for lower electronic states (12 atoms): 40 s on 16 vCPUs (AMD EPYC).", "RPBE single point, with a search for lower electronic states (12 atoms): 28 s on 16 vCPUs (AMD EPYC).", "rev-vdW-DF2 forces for phonopy's finite displacements, in the DFT code (48 atoms): 410 s on 16 vCPUs (Intel Xeon)."]}